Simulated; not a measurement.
{"material": "P6₃/mmc Ti₂AlC(0001) on I4/mmm Ba₂HfS₄(001)", "family": "metals on semiconductors and insulators", "design": {"substrate": "Ba2HfS4", "film": "Ti2AlC", "fit": 1}, "method": "One abrupt interface between two stoichiometric slabs in vacuum, at 0 K, with the film strained to the substrate. Indices are on the axes of each space group's standard setting. Each crystal was relaxed beforehand in r²SCAN+rVV10 in VASP. The learned potential PET-MAD ranked its faces and endings, and with D3 chose the arrangement, and but for magnetic metals and some other magnets set the film's thinning and inner displacements and each slab's far face, which DFT holds as they are. r²SCAN+rVV10 in our DFT code (PAW, 480 eV, dipole correction) relaxed up to 6 Å on each side of the interface, and the same atoms of each slab alone, for up to three pairs of endings. The values are those of the pair with the highest work of separation less the cost of its two cuts, which is the potential's less what the bare slabs gain in DFT. Band edges are those of the unstrained bulk crystals in HSE06, plus any spin–orbit shift from r²SCAN in VASP, lined up by the atoms' potentials in each slab's middle, and followed to the interface along any field there.", "check_against_measurements": {"summary": "The barriers were compared with published measurements on 249 pairs, whatever face was measured and with a pair's two barriers related by its measured gap, and were 0.45 eV off for electrons and 0.53 for holes (root mean square), with the largest misses on wide gaps. Their differences between two substrates under one metal beat predicting none, though for electrons only narrowly without the gaps of over 5 eV, but those between two metals on one substrate didn't: they were 0.44 eV off against 0.38, though 70% of those measured at 0.2 eV or more had the right sign. The works were compared with those of 62 pairs, mostly from liquid drops on ceramics or glass and then raised by 28% (the median by which the solid metals' calculated surface energies exceed their liquids' measured surface tensions), and were 0.76 J/m² too high on average, most of all on nitrides, SiC and diamond, and their differences were worse than predicting none (1.04 against 0.54 J/m²). The dipole is unchecked. Where two metals' barriers were calculated to differ by 0.65 eV or more, the measured difference was typically a third of that, so a ranking of metals is the calculation's, and may not hold in real contacts. The 25 electron barriers that were calculated at 0.6 eV or less, with 1.5 eV or more for holes, were 0.5 eV too low on average. About a fifth of the library was added after this comparison: most of its magnets, ordered alloys and semimetals, every crystal of over 24 atoms, and those with Pr, Nd or a noble gas. Eleven electron barriers with those metals, seven of them Cr's, were then 0.77 eV off, or 0.43 without Cr on BN, which was 2.2 eV too low. Three more were stopped unfinished.", "properties": {"electron barrier": {"bar": "missed, with an error in a change of substrate of 0.63 eV, against a bar of 0.40 and 1.31 for predicting no change", "least_change_taken_as_resolved": "0.65 eV"}, "hole barrier": {"bar": "missed, with an error in a change of substrate of 0.80 eV, against a bar of 0.40 and 1.71 for predicting no change", "least_change_taken_as_resolved": "0.8 eV"}}, "failed": {"a barrier's change between two metals on one substrate": "an error of 0.44 eV, against a bar of 0.40 and 0.38 for predicting no change", "work of separation": "an error in a change of 1.04 J/m², against a bar of 0.45 and 0.54 for predicting no change"}}, "known_limit": "Against measurements of liquid metals on crystals with a gap, this method's works of separation did worse than predicting no change. They are those of ideal, clean faces, and can be many times the measured ones, above all on diamond, SiC and nitrides. Our DFT code often warns that a k-mesh, which is shifted off Γ, lacks the crystal's symmetry. For 107 bulk crystals with that warning, the HSE06 gaps were within 0.1 eV of VASP's. Its effect on the slabs is untested.", "warnings": ["Nothing tests how far the two crystals would react in time, or whether this interface could be grown. Other faces, endings or oxygen contents can give very different values."], "caution": "Some of these results are doubtful; see the notes after them.", "substrate": {"formula": "Ba2HfS4", "space_group": "I4/mmm", "lattice_lengths_A": [4.922, 4.922, 15.737], "face": "(001)", "cells_in_the_ending": 1, "outer_planes_before_relaxing": "S, Ba at 0.3 Å, HfS₂ at 2.6 Å", "on_the_relaxed_bare_face": "each element's outermost atom lies at a depth of 0.0 Å for S, 0.4 Å for Ba and 2.5 Å for Hf", "hse06_gap_eV": 1.62, "r2scan_rvv10_gap_without_spin_orbit_coupling_eV": 1.15, "spin_orbit_coupling_included": true, "bare_ionisation_energy_eV": 4.89, "bare_electron_affinity_eV": 3.27}, "film": {"formula": "Ti2AlC", "space_group": "P6_3/mmc", "lattice_lengths_A": [3.052, 3.052, 13.682], "face": "(0001)", "cells_in_the_ending": 1, "outer_planes_before_relaxing": "Ti, C at 1.1 Å, Ti at 2.3 Å", "on_the_relaxed_bare_face": "each element's outermost atom lies at a depth of 0.0 Å for Ti, 1.1 Å for C and 4.6 Å for Al", "note": "The lattice lengths are the unstrained crystal's, and the bare levels the strained film's.", "bare_work_function_eV": 4.82}, "fit": "15 cells of Ti₂AlC(0001) on 5 of Ba₂HfS₄(001), with [25-70] along [2-10], in 121.1 Å² and 225 atoms; the film is strained by +2.0% and −1.8% in the plane and +0.0% along its normal", "values": {"electron_barrier_eV": -1.39, "hole_barrier_eV": 3.01, "work_of_separation_J_per_m2": 1.77, "shortest_distance_across_A": 2.44, "interface_dipole_eV": 2.94}, "standard_errors": {"electron_barrier_eV": 1.39, "hole_barrier_eV": 1.39, "interface_dipole_eV": 1.39}, "definitions": {"electron_barrier_eV": "The substrate's conduction edge less the Fermi level.", "hole_barrier_eV": "The Fermi level less the substrate's valence edge.", "work_of_separation_J_per_m2": "The energy to part the interface into two relaxed slabs, with the film still strained.", "shortest_distance_across_A": "The shortest distance between an atom of the substrate and one of the film.", "interface_dipole_eV": "How far joining raises the film's levels against the substrate's, from where a common vacuum level puts them.", "standard_errors": "Rough allowances for tied endings, a field in a slab, charge in r²SCAN's bands or a semimetal's gap on the k-mesh. They aren't statistical, and leave out the method's own error."}, "search": ["the learned potential PET-MAD, with D3's dispersion, relaxed 32 placings of 2 pairs of endings, and has a work of separation of 2.01 J/m² for this one", "Ba₂HfS₄ ends, before relaxing and in one cell of its face, in S, Ba at 0.3 Å, HfS₂ at 2.6 Å", "Ti₂AlC ends, before relaxing and in one cell of its face, in Ti, C at 1.1 Å, Ti at 2.3 Å"], "other_endings": ["in the same DFT with Ti₂AlC ending in Al, Ti at 2.3 Å, which ranks 1.15 J/m² behind: electron barrier −0.82 eV, hole barrier 2.44 eV, dipole +1.83 eV and work of separation 0.62 J/m², with a bare work function of 4.29 eV for Ti₂AlC and Al–S nearest across (its joined cell's furthest atom, of S, moved 1.51 Å; less sure, for charge in r²SCAN's own bands, a negative barrier, a rearranged joined cell and the start of a reaction or of mixing)"], "bonding": "shortest distance across 2.44 Å (Ti–S, the film's atom first); contacts within 1.17 times their covalent radii and 0.7 Å of both atoms' shortest: Ti–S 12.4 per nm² at 2.44–2.92 Å, Ti–Ba 0.8 per nm² at 3.23 Å", "structure": {"cell_A": [[4.922, 9.844, 0.0], [-9.844, 4.922, 0.0], [0.0, 0.0, 48.0]], "symbols": "S Ba Hf S S Ba S S Ba Hf S S Ba S S Ba Hf S S Ba S S Ba Hf S S Ba S S Ba Hf S S Ba S S Ba Hf S S Ba S S Ba Hf S S Ba S S Ba Hf S S Ba S S Ba Hf S S Ba S S Ba Hf S S Ba S S Ba Hf S S Ba S S Ba Hf S S Ba S S Ba Hf S S Ba S S Ba Hf S S Ba S S Ba Hf S S Ba S Al Ti C Ti Al Ti C Ti Al Ti C Ti Al Ti C Ti Al Ti C Ti Al Ti C Ti Al Ti C Ti Al Ti C Ti Al Ti C Ti Al Ti C Ti Al Ti C Ti Al Ti C Ti Al Ti C Ti Al Ti C Ti Al Ti C Ti Al Ti C Ti Al Ti C Ti Al Ti C Ti Al Ti C Ti Al Ti C Ti Al Ti C Ti Al Ti C Ti Al Ti C Ti Al Ti C Ti Al Ti C Ti Al Ti C Ti Al Ti C Ti Al Ti C Ti Al Ti C Ti Al Ti C Ti", "substrate_atoms": 105, "positions_from_the_learned_potential_A": [[-0.0, 9.84, 6.58], [-2.46, 7.38, 7.0], [0.0, 9.84, 9.1], [-2.46, 9.84, 9.14], [0.0, 7.38, 9.14], [-2.46, 7.38, 11.38], [-0.0, 9.84, 11.7], [-2.46, 7.38, 14.45], [-0.0, 9.84, 14.77], [-2.46, 7.38, 17.01], [-0.0, 7.38, 17.01], [-2.46, 9.84, 17.01], [-4.92, 4.92, 19.25], [-2.46, 7.38, 19.56], [-0.0, 9.84, 22.32], [-2.46, 7.38, 22.64], [-4.92, 4.92, 24.73], [-2.45, 4.92, 24.89], [-4.96, 7.39, 25.1], [-2.45, 7.2, 26.95], [-4.5, 4.63, 28.19], [-4.93, 4.92, 6.58], [-2.46, 12.3, 7.0], [-4.92, 4.92, 9.1], [-7.38, 4.92, 9.14], [-4.92, 2.46, 9.14], [-2.46, 12.31, 11.38], [-4.92, 4.92, 11.7], [-2.46, 12.31, 14.45], [-4.92, 4.92, 14.77], [-2.46, 12.31, 17.01], [-0.0, 12.31, 17.01], [-7.38, 4.92, 17.01], [-4.92, 9.84, 19.25], [-2.46, 12.31, 19.56], [-4.92, 4.92, 22.32], [-2.46, 12.31, 22.64], [-4.92, 9.87, 24.73], [-2.47, 9.82, 25.05], [-4.91, 12.33, 24.99], [-2.32, 12.34, 26.95], [-4.79, 10.86, 28.25], [-4.93, 9.84, 6.58], [-7.38, 7.38, 7.0], [-4.92, 9.84, 9.1], [-7.38, 9.84, 9.14], [-4.92, 7.38, 9.14], [-7.38, 7.38, 11.38], [-4.92, 9.84, 11.7], [-7.38, 7.38, 14.45], [-4.92, 9.84, 14.77], [-7.38, 7.38, 17.01], [-4.92, 7.38, 17.01], [2.46, 4.92, 17.01], [-9.84, 4.92, 19.25], [-7.38, 7.38, 19.56], [-4.92, 9.84, 22.32], [-7.38, 7.38, 22.64], [-0.02, 0.01, 24.72], [-7.39, 4.92, 25.02], [0.01, 2.46, 24.89], [-7.54, 7.33, 27.04], [-0.37, 0.63, 28.17], [4.92, 9.84, 6.58], [2.46, 7.38, 7.0], [-4.92, 14.76, 9.1], [2.46, 9.84, 9.14], [-4.92, 12.3, 9.14], [2.46, 7.38, 11.38], [4.92, 9.84, 11.7], [2.46, 7.38, 14.45], [4.92, 9.84, 14.77], [2.46, 7.38, 17.01], [-4.92, 12.31, 17.01], [2.46, 9.84, 17.01], [0.0, 4.92, 19.25], [2.46, 7.38, 19.56], [4.92, 9.84, 22.32], [2.46, 7.38, 22.64], [0.02, 4.91, 24.74], [-7.36, 9.83, 25.03], [-0.0, 7.37, 24.95], [2.4, 7.4, 26.95], [0.09, 4.69, 28.05], [-0.0, 4.92, 6.58], [-2.46, 2.46, 7.0], [0.0, 4.92, 9.1], [-2.46, 4.92, 9.14], [0.0, 2.46, 9.14], [-2.46, 2.46, 11.38], [-0.0, 4.92, 11.7], [-2.46, 2.46, 14.45], [-0.0, 4.92, 14.77], [-2.46, 2.46, 17.01], [-0.0, 2.46, 17.01], [-2.46, 4.92, 17.01], [0.0, 9.84, 19.25], [-2.46, 2.46, 19.56], [-0.0, 4.92, 22.32], [-2.46, 2.46, 22.64], [-0.02, 9.82, 24.72], [2.44, 9.85, 25.02], [-4.89, 2.45, 24.98], [-2.39, 2.56, 26.91], [-0.38, 9.2, 28.22], [-0.47, 0.91, 41.42], [2.79, 10.2, 39.18], [-1.81, 2.11, 38.02], [-0.5, 0.9, 36.88], [2.77, 10.2, 34.63], [-0.51, 0.91, 32.36], [-1.8, 2.11, 31.17], [2.84, 10.2, 30.05], [-7.36, 5.18, 41.42], [-9.02, 4.63, 39.18], [-8.7, 6.37, 38.02], [-7.39, 5.17, 36.88], [-9.05, 4.62, 34.63], [-7.4, 5.17, 32.39], [-8.7, 6.39, 31.23], [-8.98, 4.66, 30.08], [-4.41, 4.52, 41.42], [-6.07, 3.97, 39.18], [-5.75, 5.72, 38.02], [-4.44, 4.51, 36.88], [-6.09, 3.96, 34.63], [-4.44, 4.52, 32.39], [-5.74, 5.72, 31.25], [-6.09, 3.99, 30.08], [2.48, 8.46, 41.42], [0.82, 7.91, 39.18], [1.14, 9.66, 38.02], [2.45, 8.45, 36.88], [0.8, 7.9, 34.63], [2.46, 8.45, 32.35], [1.16, 9.67, 31.21], [0.83, 7.96, 30.09], [-4.41, 12.73, 41.42], [-6.07, 12.17, 39.18], [4.1, 9.0, 38.02], [-4.44, 12.72, 36.88], [-6.09, 12.17, 34.63], [-4.45, 12.73, 32.4], [4.12, 9.0, 31.2], [-6.04, 12.12, 30.13], [-1.45, 12.07, 41.42], [-3.12, 11.52, 39.18], [-2.79, 13.27, 38.02], [-1.49, 12.06, 36.88], [-3.14, 11.51, 34.63], [-1.48, 12.06, 32.37], [-2.8, 13.26, 31.26], [-3.17, 11.53, 30.14], [1.5, 11.42, 41.42], [-0.16, 10.86, 39.18], [-4.76, 2.76, 38.02], [1.47, 11.4, 36.88], [-0.19, 10.85, 34.63], [1.48, 11.41, 32.34], [-4.78, 2.78, 31.22], [-0.16, 10.85, 30.06], [0.52, 6.16, 41.42], [-1.15, 5.61, 39.18], [-0.83, 7.36, 38.02], [0.48, 6.15, 36.88], [-1.17, 5.6, 34.63], [0.49, 6.16, 32.36], [-0.81, 7.35, 31.2], [-1.13, 5.57, 30.08], [-6.38, 10.43, 41.42], [1.81, 4.95, 39.18], [2.13, 6.7, 38.02], [-6.41, 10.42, 36.88], [1.78, 4.95, 34.63], [-6.43, 10.41, 32.39], [2.13, 6.68, 31.21], [1.76, 4.92, 30.07], [-3.42, 9.77, 41.42], [-5.09, 9.22, 39.18], [-4.76, 10.97, 38.02], [-3.46, 9.76, 36.88], [-5.11, 9.21, 34.63], [-3.44, 9.75, 32.38], [-4.77, 10.95, 31.31], [-5.08, 9.2, 30.07], [-0.47, 9.12, 41.42], [-2.13, 8.56, 39.18], [-1.81, 10.31, 38.02], [-0.5, 9.11, 36.88], [-2.15, 8.56, 34.63], [-0.49, 9.11, 32.38], [-1.81, 10.32, 31.21], [-2.09, 8.55, 30.11], [1.5, 3.21, 41.42], [-0.16, 2.66, 39.18], [0.16, 4.41, 38.02], [1.47, 3.2, 36.88], [-0.19, 2.65, 34.63], [1.45, 3.2, 32.38], [0.16, 4.4, 31.24], [-0.15, 2.66, 29.99], [-5.39, 7.48, 41.42], [-7.05, 6.92, 39.18], [-6.73, 8.67, 38.02], [-5.42, 7.47, 36.88], [-7.08, 6.92, 34.63], [-5.41, 7.48, 32.39], [-6.74, 8.68, 31.26], [-7.02, 6.94, 30.19], [-2.44, 6.82, 41.42], [-4.1, 6.27, 39.18], [-3.78, 8.02, 38.02], [-2.47, 6.81, 36.88], [-4.12, 6.26, 34.63], [-2.47, 6.81, 32.36], [-3.77, 8.02, 31.23], [-4.12, 6.28, 30.06], [-1.45, 3.87, 41.42], [-3.12, 3.31, 39.18], [-2.79, 5.06, 38.02], [-1.49, 3.86, 36.88], [-3.14, 3.31, 34.63], [-1.49, 3.84, 32.35], [-2.8, 5.07, 31.21], [-3.18, 3.35, 30.1]], "relaxed_positions_A": [[-0.0, 9.84, 6.58], [-2.46, 7.38, 7.0], [0.0, 9.84, 9.1], [-2.46, 9.84, 9.14], [0.0, 7.38, 9.14], [-2.46, 7.38, 11.38], [0.0, 9.84, 11.7], [-2.46, 7.38, 14.45], [0.0, 9.84, 14.77], [-2.46, 7.38, 17.01], [0.0, 7.38, 17.01], [-2.46, 9.84, 17.01], [-4.92, 4.92, 19.25], [-2.46, 7.38, 19.56], [0.0, 9.84, 22.32], [-2.46, 7.38, 22.64], [-4.92, 4.93, 24.71], [-2.46, 4.92, 24.87], [-4.98, 7.39, 25.07], [-2.47, 7.22, 26.92], [-4.43, 4.66, 28.23], [-4.93, 4.92, 6.58], [-2.46, 12.3, 7.0], [-4.92, 4.92, 9.1], [-7.38, 4.92, 9.14], [-4.92, 2.46, 9.14], [-2.46, 12.31, 11.38], [-4.92, 4.92, 11.7], [-2.46, 12.31, 14.45], [-4.92, 4.92, 14.77], [-2.46, 12.31, 17.01], [0.0, 12.31, 17.01], [-7.38, 4.92, 17.01], [-4.92, 9.84, 19.25], [-2.46, 12.31, 19.56], [-4.92, 4.92, 22.32], [-2.46, 12.31, 22.64], [-4.92, 9.86, 24.71], [-2.47, 9.82, 25.03], [-4.91, 12.32, 24.95], [-2.35, 12.35, 26.93], [-4.74, 10.77, 28.29], [-4.93, 9.84, 6.58], [-7.38, 7.38, 7.0], [-4.92, 9.84, 9.1], [-7.38, 9.84, 9.14], [-4.92, 7.38, 9.14], [-7.38, 7.38, 11.38], [-4.92, 9.84, 11.7], [-7.38, 7.38, 14.45], [-4.92, 9.84, 14.77], [-7.38, 7.38, 17.01], [-4.92, 7.38, 17.01], [2.46, 4.92, 17.01], [-9.84, 4.92, 19.25], [-7.38, 7.38, 19.56], [-4.92, 9.84, 22.32], [-7.38, 7.38, 22.64], [-0.02, 0.02, 24.71], [-7.39, 4.93, 25.01], [0.01, 2.46, 24.85], [-7.59, 7.33, 27.05], [-0.38, 0.61, 28.21], [4.92, 9.84, 6.58], [2.46, 7.38, 7.0], [-4.92, 14.76, 9.1], [2.46, 9.84, 9.14], [-4.92, 12.3, 9.14], [2.46, 7.38, 11.38], [4.92, 9.84, 11.7], [2.46, 7.38, 14.45], [4.92, 9.84, 14.77], [2.46, 7.38, 17.01], [-4.92, 12.31, 17.01], [2.46, 9.84, 17.01], [0.0, 4.92, 19.25], [2.46, 7.38, 19.56], [4.92, 9.84, 22.32], [2.46, 7.38, 22.64], [0.02, 4.91, 24.73], [-7.36, 9.83, 25.02], [0.01, 7.37, 24.91], [2.43, 7.41, 26.91], [0.13, 4.79, 28.08], [-0.0, 4.92, 6.58], [-2.46, 2.46, 7.0], [0.0, 4.92, 9.1], [-2.46, 4.92, 9.14], [0.0, 2.46, 9.14], [-2.46, 2.46, 11.38], [0.0, 4.92, 11.7], [-2.46, 2.46, 14.45], [0.0, 4.92, 14.77], [-2.46, 2.46, 17.01], [0.0, 2.46, 17.01], [-2.46, 4.92, 17.01], [0.0, 9.84, 19.25], [-2.46, 2.46, 19.56], [0.0, 4.92, 22.32], [-2.46, 2.46, 22.64], [-0.01, 9.83, 24.7], [2.44, 9.87, 25.01], [-4.9, 2.46, 24.95], [-2.38, 2.57, 26.92], [-0.36, 9.18, 28.25], [-0.49, 0.9, 41.45], [2.77, 10.19, 39.22], [-1.83, 2.1, 38.06], [-0.52, 0.89, 36.91], [2.75, 10.18, 34.66], [-0.51, 0.9, 32.38], [-1.81, 2.1, 31.19], [2.81, 10.2, 30.07], [-7.38, 5.17, 41.45], [-9.04, 4.61, 39.22], [-8.72, 6.36, 38.06], [-7.41, 5.16, 36.91], [-9.07, 4.61, 34.66], [-7.39, 5.16, 32.42], [-8.71, 6.38, 31.24], [-8.97, 4.65, 30.1], [-4.43, 4.51, 41.45], [-6.09, 3.96, 39.22], [-5.77, 5.71, 38.06], [-4.46, 4.5, 36.91], [-6.11, 3.95, 34.66], [-4.44, 4.51, 32.41], [-5.74, 5.71, 31.25], [-6.09, 3.97, 30.11], [2.46, 8.45, 41.45], [0.8, 7.89, 39.22], [1.12, 9.64, 38.06], [2.43, 8.44, 36.91], [0.78, 7.89, 34.66], [2.45, 8.45, 32.38], [1.14, 9.66, 31.21], [0.84, 7.94, 30.11], [-4.43, 12.72, 41.45], [-6.09, 12.16, 39.22], [4.08, 8.99, 38.06], [-4.46, 12.7, 36.91], [-6.11, 12.15, 34.66], [-4.45, 12.73, 32.42], [4.11, 9.0, 31.21], [-6.06, 12.14, 30.15], [-1.47, 12.06, 41.45], [-3.14, 11.5, 39.22], [-2.81, 13.25, 38.06], [-1.51, 12.05, 36.91], [-3.16, 11.5, 34.66], [-1.48, 12.05, 32.41], [-2.79, 13.26, 31.29], [-3.15, 11.55, 30.18], [1.48, 11.4, 41.45], [-0.18, 10.85, 39.22], [-4.78, 2.75, 38.06], [1.45, 11.39, 36.91], [-0.21, 10.84, 34.66], [1.47, 11.39, 32.38], [-4.77, 2.77, 31.24], [-0.17, 10.85, 30.08], [0.5, 6.15, 41.45], [-1.17, 5.6, 39.22], [-0.85, 7.35, 38.06], [0.46, 6.14, 36.91], [-1.19, 5.59, 34.66], [0.48, 6.15, 32.38], [-0.81, 7.34, 31.21], [-1.16, 5.58, 30.09], [-6.4, 10.42, 41.45], [1.79, 4.94, 39.22], [2.11, 6.69, 38.06], [-6.43, 10.41, 36.91], [1.76, 4.93, 34.66], [-6.43, 10.41, 32.41], [2.13, 6.67, 31.21], [1.78, 4.9, 30.1], [-3.44, 9.76, 41.45], [-5.11, 9.21, 39.22], [-4.78, 10.96, 38.06], [-3.48, 9.75, 36.91], [-5.13, 9.2, 34.66], [-3.44, 9.75, 32.41], [-4.77, 10.95, 31.33], [-5.1, 9.2, 30.12], [-0.49, 9.11, 41.45], [-2.15, 8.55, 39.22], [-1.83, 10.3, 38.06], [-0.52, 9.09, 36.91], [-2.17, 8.54, 34.66], [-0.5, 9.1, 32.39], [-1.81, 10.31, 31.21], [-2.1, 8.53, 30.13], [1.48, 3.2, 41.45], [-0.18, 2.64, 39.22], [0.14, 4.39, 38.06], [1.45, 3.19, 36.91], [-0.21, 2.64, 34.66], [1.45, 3.19, 32.41], [0.15, 4.4, 31.24], [-0.16, 2.65, 30.05], [-5.41, 7.46, 41.45], [-7.07, 6.91, 39.22], [-6.75, 8.66, 38.06], [-5.44, 7.45, 36.91], [-7.1, 6.9, 34.66], [-5.41, 7.47, 32.42], [-6.74, 8.67, 31.28], [-7.03, 6.93, 30.21], [-2.46, 6.81, 41.45], [-4.12, 6.25, 39.22], [-3.8, 8.0, 38.06], [-2.49, 6.8, 36.91], [-4.14, 6.25, 34.66], [-2.47, 6.8, 32.4], [-3.77, 8.02, 31.24], [-4.1, 6.27, 30.1], [-1.47, 3.86, 41.45], [-3.14, 3.3, 39.22], [-2.81, 5.05, 38.06], [-1.51, 3.84, 36.91], [-3.16, 3.29, 34.66], [-1.49, 3.83, 32.37], [-2.81, 5.05, 31.23], [-3.18, 3.32, 30.12]], "largest_force_eV_per_A": 0.06}, "notes_on_the_results": {"warnings": ["The Fermi level has reached r²SCAN's own conduction band, whose carriers hold it back, so the barriers are less sure. The edges are read just behind the relaxed atoms.", "A negative barrier's size isn't reliable, since the edges were corrected after the charge had settled, and the k-mesh misses the band's extremum. It means that there is little or no barrier, and that the other is about the gap.", "The joined cell has rearranged, moving an atom of S in Ba₂HfS₄ by 1.3 Å, and another search could end elsewhere.", "The crystals have begun to react or mix, and the values include that. These atoms have lost at least half of their shortest bonds to their own crystal, and are bonded to the other: 5 S of Ba₂HfS₄ (from Hf to Ti)."]}, "run_times": ["structure search with the learned potential PET-MAD and D3 (225 atoms): 184 s on 16 vCPUs (Intel Xeon).", "r²SCAN+rVV10 potentials and edges of a bulk crystal in our DFT code (7 atoms): 10 s on 16 vCPUs (AMD EPYC).", "HSE06 band edges of a bulk crystal in our DFT code (7 atoms): 9 s on 16 vCPUs (AMD EPYC).", "r²SCAN+rVV10 relaxation of a slab in our DFT code, 5 runs (105 to 225 atoms): 128 to 2,668 s each on 16 vCPUs (AMD EPYC, Intel Xeon).", "r²SCAN+rVV10 single point of a slab in our DFT code, 2 runs (225 atoms): 403 to 721 s each on 60 vCPUs (AMD EPYC, Intel Xeon).", "r²SCAN+rVV10 single point of a slab in our DFT code, 3 runs (105 to 120 atoms): 179 to 314 s each on 16 vCPUs (AMD EPYC, Intel Xeon)."]}